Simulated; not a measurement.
{"property": "nucleation of a metal on a surface: a small cluster, flat against heaped", "metal": "Sn", "atoms": 4, "substrate": "bare TiN(111), ending in Ti", "series": ["Sn clusters on bare TiN(111), ending in Ti, by the number of atoms", "Clusters of 4 atoms on bare TiN(111), ending in Ti, by the metal", "Clusters of 4 Sn atoms, by the substrate"], "slab": "The slab was cut from the bulk crystal, with 7 atomic layers, of which 4 are Ti. The lowest 3 are held at the bulk's places. A held layer of O covers its back. Its cell has 96 atoms. This slab's lowest state is magnetic in r²SCAN+rVV10, and more weakly so in RPBE, which wasn't checked against a measurement.", "method": "Plane-wave PAW DFT, with a dipole correction, a 3×3 k-mesh and 0.15 eV of Gaussian smearing, from which the energies are extrapolated to none. PBEsol (cutoff 510 eV) chose the structures. r²SCAN+rVV10 (570 eV) and RPBE (510 eV) relaxed those again wherever they give a value, with no wider search. All are on r²SCAN+rVV10's lattice. In the DFT code each final energy had a search for lower electronic states with collinear spins, which doesn't try every magnetic order. There is no spin–orbit, zero-point or thermal term, and no vibrations were calculated. The free atom is in each method's lowest state, which needn't be the real atom's.", "search": "The learned potentials PET-MAD-S v1.6.0 and PET-OMat-S v1.0.0 (with D3) and a third one relaxed 450 random, grown and altered starts, and any that split or came within 4.3 Å of its periodic image was dropped. PBEsol at 450 eV on a 2×2 k-mesh shifted off Γ began to relax 19 of their low structures, and went on with 8, of which 4 had the full settings. A potential also chose some of the relaxations' steps, but every structure here ends on DFT's own forces (at most 0.06 eV/Å, or 0.08 in the other relaxed methods).", "definitions": "A cluster is heaped if an atom sits on top of others, or stands over 1.2 Å above one and clearly further from the slab, so an upright one counts. Any other is called flat, and can be tilted, puckered or even three-dimensional. Either may be a saddle. One under which a bond of the slab has parted counts apart, as reacted. Reactions, alloying and defects weren't searched for. But for their difference, the energies are of the lower of flat and heaped, and a positive binding is a gain.", "known_errors": "This method missed our own marks against measurements. In r²SCAN+rVV10, dimers' binding on metals had a median error of 47% (0.09 eV; always guessing the measured median gives 34%), too strong in 6 of 14, with the right sign in 10 of 11 changes over 0.1 eV. Lone atoms' binding, nearly all on metals, had a median error of 26% (0.53 eV; always guessing the measured median gives 15%), too strong in 21 of 26, with the right sign in 48 of 62 changes over 0.1 eV. Whether the flat cluster of six is the lower gave the observed wetting in 50 of 59 pairs, and wrongly said 'wets' in 9 and 'does not wet' in 0, while guessing that metals alone are wetted gets 50. No nitride, silica or passivated face was among these. A search of twice the effort from another seed, on 25 random pairs of this sort, ended over 0.1 eV lower for 8 of 129 structures and as much higher for 1 (by at most 1.2 eV, or 11% of that one's binding against free atoms). It found 6 forms that the first hadn't, and missed 3. With a denser mesh (and a metal one layer thicker) or a wider sheet, the binding per atom of 12 clusters of four against free atoms moved by at most 0.09 eV (2%). Heaped less flat moved by at most 0.11 eV (10% of its mean size), but for one case whose new search missed the lowest heap, by 2.0 eV.", "doubts": ["Some of these results are doubtful; see the notes after them."], "energies_eV": {"heaped less flat, for the whole cluster (positive if flat is lower)": {"PBEsol": 0.88, "r²SCAN+rVV10": 0.93, "RPBE": 0.72}, "binding per atom, against lone adatoms": {"PBEsol": 0.24, "r²SCAN+rVV10": 0.18, "RPBE": 0.13}, "binding of the last atom, against a lone adatom": {"PBEsol": 0.32, "r²SCAN+rVV10": 0.26, "RPBE": 0.2}, "binding per atom, against free atoms": {"PBEsol": 4.86, "r²SCAN+rVV10": 4.71, "RPBE": 3.97}, "binding against two clusters, of 2 and 2 atoms": {"PBEsol": 0.24, "r²SCAN+rVV10": 0.07, "RPBE": 0.02}}, "agreement_on_the_sign": {"heaped less flat, for the whole cluster (positive if flat is lower)": "all 3 methods agree", "binding per atom, against lone adatoms": "all 3 methods agree"}, "structures_in_PBEsol": {"surface_cell_ang": [[10.35, 0.0], [-5.17, 8.96]], "flat": {"shape": "planar", "raised_atoms": 0, "distances_between_neighbours_ang": [2.97, 3.05, 3.07, 3.3], "each_atom's_nearest_in_the_slab_ang": ["Ti 2.84, Ti 2.90, Ti 2.96", "Ti 2.79, Ti 2.90, Ti 2.97", "Ti 2.88, Ti 2.91, Ti 2.91", "Ti 2.73, Ti 2.85"], "heights_over_the_clean_slab's_highest_atom_but_H_ang": [2.3, 2.31, 2.31, 2.31], "largest_move_of_a_slab_atom_but_H_ang": 0.06, "bader_charge_e": -2.09, "atoms'_Hirshfeld_moments_muB": [0.0, 0.0, 0.0, 0.0], "moment_of_the_cell_muB": 0.0, "work_function_eV": 4.8, "binding_within_the_cluster_lifted_off_and_frozen_eV": 7.63, "binding_of_that_frozen_cluster_to_the_slab_eV": 11.81, "distance_to_its_periodic_image_ang": 4.9, "atoms_from_its_middle_ang": ["Sn 0.54 -0.48 -0.01", "Sn 0.45 2.81 0.00", "Sn -2.08 1.07 0.00", "Sn 1.08 -3.40 0.00"], "nearest_slab_atoms_ang": ["Ti 1.33 -4.85 -2.31", "Ti 1.31 4.12 -2.31", "Ti 1.32 -1.85 -2.37", "Ti -1.27 -0.37 -2.35", "Ti -1.28 2.62 -2.32", "Ti 1.30 1.13 -2.30", "Ti -3.85 1.13 -2.31", "Ti -1.23 -3.34 -2.27"]}, "heaped": {"shape": "three-dimensional", "raised_atoms": 1, "distances_between_neighbours_ang": [2.9, 2.9, 2.9, 3.24, 3.24, 3.24], "each_atom's_nearest_in_the_slab_ang": ["Ti 2.64, Ti 2.99", "Ti 4.55", "Ti 2.64, Ti 2.99", "Ti 2.64, Ti 2.99"], "heights_over_the_clean_slab's_highest_atom_but_H_ang": [2.31, 4.53, 2.31, 2.31], "largest_move_of_a_slab_atom_but_H_ang": 0.08, "bader_charge_e": -1.61, "atoms'_Hirshfeld_moments_muB": [0.0, 0.0, 0.0, 0.0], "moment_of_the_cell_muB": 1.8, "work_function_eV": 4.37, "binding_within_the_cluster_lifted_off_and_frozen_eV": 8.64, "binding_of_that_frozen_cluster_to_the_slab_eV": 9.92, "distance_to_its_periodic_image_ang": 7.1, "atoms_from_its_middle_ang": ["Sn -1.59 -0.97 -0.55", "Sn 0.00 0.00 1.66", "Sn 1.64 -0.89 -0.55", "Sn -0.05 1.87 -0.55"], "nearest_slab_atoms_ang": ["Ti 2.59 -1.50 -2.94", "Ti 0.01 2.99 -2.94", "Ti -2.60 -1.49 -2.94", "Ti 0.00 0.00 -2.89", "Ti 0.01 -2.94 -2.81", "Ti -2.56 1.46 -2.81", "Ti 2.54 1.48 -2.81"]}}, "lone_adatom": {"binding_against_the_free_atom_eV": {"PBEsol": 4.62, "r²SCAN+rVV10": 4.53, "RPBE": 3.84}, "in_PBEsol": {"each_atom's_nearest_in_the_slab_ang": ["Ti 2.81, Ti 2.81, Ti 2.82"], "heights_over_the_clean_slab's_highest_atom_but_H_ang": [2.22], "largest_move_of_a_slab_atom_but_H_ang": 0.04, "bader_charge_e": -0.7, "atoms'_Hirshfeld_moments_muB": [0.0], "moment_of_the_cell_muB": 5.1, "work_function_eV": 4.73}}, "free_atom's_unpaired_electrons": {"PBEsol": 2.0, "r²SCAN+rVV10": 2.0, "RPBE": 2.0}, "clean_slab_in_PBEsol": {"work_function_eV": 4.6}, "other_runs": "Those of the lone adatom, the clean slab and the other references are in this pair's record of two atoms, and each smaller cluster's in its own.", "notes_on_the_results": {"doubts": ["Under the flat cluster, the slab's own moment changed by -7 μB in PBEsol.", "The program questioned the state or energy of the lone adatom in RPBE (unconfirmed_state), the flat cluster of 3 in r²SCAN+rVV10 (unconfirmed_state), the heaped cluster of 3 in PBEsol (unconfirmed_state), the heaped cluster of 3 in RPBE (unconfirmed_state), the flat cluster in r²SCAN+rVV10 (unconfirmed_state) and the free atom in PBEsol (fractionally_occupied_shell).", "The clean slab is magnetic in PBEsol, r²SCAN+rVV10 and RPBE, which may be an artefact, and the energies there include whatever of that magnetism the metal quenches."]}, "run_times": ["relaxations with a learned potential, and not DFT, 5 runs (100 atoms): 1 to 17 s each on one shared H100.", "search for a cluster's structures on the learned potential PET-MAD-S v1.6.0 (100 atoms): 492 s on 8 vCPUs (AMD EPYC).", "search for a cluster's structures on the learned potential PET-OMat-S v1.0.0 (100 atoms): 467 s on 8 vCPUs (AMD EPYC).", "PBEsol points of a first look at a cluster, in the DFT code, 7 runs (100 atoms): 133 to 533 s each on 16 vCPUs (AMD EPYC, AMD EPYC 9755, Intel Xeon).", "PBEsol points of a first look at a cluster (first steps chosen on PET-MAD-S v1.6.0, corrected to them), in the DFT code, 5 runs (100 atoms): 127 to 212 s each on 16 vCPUs (AMD EPYC, AMD EPYC 9755, AMD EPYC 9R45).", "PBEsol points of a first look at a cluster (first steps chosen on PET-OMat-S v1.0.0, corrected to them), in the DFT code, 7 runs (100 atoms): 114 to 344 s each on 16 vCPUs (AMD EPYC, AMD EPYC 9755, Intel Xeon, Intel Xeon 6975P-C).", "PBEsol points that relax a cluster (first steps chosen on PET-OMat-S v1.0.0, corrected to them), in the DFT code, 3 runs (100 atoms): 159 to 761 s each on 16 vCPUs (AMD EPYC, Intel Xeon, Intel Xeon 6975P-C).", "PBEsol points that relax a cluster, in the DFT code, 3 runs (100 atoms): 55 to 140 s each on 16 vCPUs (AMD EPYC, AMD EPYC 9755).", "PBEsol points that relax a cluster, with the search for lower states, in the DFT code, 2 runs (100 atoms): 1,337 to 1,501 s each on 32 vCPUs (Intel Xeon).", "PBEsol points that relax a cluster, with the search for lower states (first steps chosen on PET-OMat-S v1.0.0, corrected to them), in the DFT code, 2 runs (100 atoms): 674 to 919 s each on 32 vCPUs (AMD EPYC 9755, Intel Xeon).", "r²SCAN+rVV10 points that relax a cluster, with the search for lower states, in the DFT code (100 atoms): 5,998 s on 32 vCPUs (Intel Xeon).", "RPBE points that relax a cluster, with the search for lower states, in the DFT code (100 atoms): 1,254 s on 32 vCPUs (Intel Xeon).", "PBEsol single points of a cluster lifted off its slab, with the search for lower states, in the DFT code, 2 runs (4 atoms): 41 to 86 s each on 8 vCPUs (AMD EPYC 9755).", "r²SCAN+rVV10 points that relax a cluster, with the search for lower states (first steps chosen on PET-OMat-S v1.0.0, corrected to them), in the DFT code (100 atoms): 1,269 s on 32 vCPUs (AMD EPYC 9755).", "RPBE points that relax a cluster, with the search for lower states (first steps chosen on PET-OMat-S v1.0.0, corrected to them), in the DFT code (100 atoms): 1,192 s on 32 vCPUs (AMD EPYC 9755)."]}